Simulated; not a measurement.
{"material": "P2/c ScTaO₄(010) on R-3c Ga₂O₃(10-11)", "family": "junctions of semiconductors and insulators", "design": {"substrate": "Ga2O3 R-3c", "film": "ScTaO4", "fit": 1}, "method": "One abrupt interface between two stoichiometric slabs in vacuum, at 0 K, with the film strained to the substrate. Each crystal was relaxed beforehand in r²SCAN+rVV10 in VASP. The learned potential PET-MAD ranked its faces and endings, and with D3 chose the arrangement, and but for a ferromagnet set the film's thinning and inner displacements and each slab's far face, which DFT holds as they are. r²SCAN+rVV10 in our DFT code (PAW, 480 eV, dipole correction) relaxed up to 6 Å on each side of the interface, and the same atoms of each slab alone, for up to three pairs of endings. The values are those of the pair with the highest work of separation less what its two cuts cost in the potential. Band edges are those of the unstrained bulk crystals in HSE06, plus any spin–orbit shift from r²SCAN in VASP, lined up by the atoms' potentials in each slab's middle, and followed to the interface along any field there.", "check_against_measurements": {"summary": "The valence offsets were compared with published measurements on 103 pairs, whatever face was measured, and the conduction offsets on 40, many of them derived from measured gaps. They were 0.91 and 0.93 eV off (root mean square). Half of the valence offsets were within 0.38 eV, but 19 missed by over 1 eV, and the worst by 3.9 eV. Sorted afterwards, those with a face that is said to be made neutral by a partly filled plane, or with a warning of a field, did no better than predicting no change, and those with a gap of over 6 eV were about 1.2 eV off. The work and the dipole are unchecked. About a fifth of the library was added after this comparison: most of its magnets, ordered alloys and semimetals, every crystal of over 24 atoms, and those with Pr, Nd or a noble gas.", "properties": {"valence offset": {"bar": "missed, with a mean error in a change of 0.92 eV, against a bar of 0.35 and 1.76 for predicting no change", "least_change_taken_as_resolved": "0.95 eV"}, "conduction offset": {"bar": "missed, with a mean error in a change of 0.70 eV, against a bar of 0.35 and 1.42 for predicting no change", "least_change_taken_as_resolved": "0.95 eV"}}}, "known_limit": "Our DFT code often warns that a k-mesh, which is shifted off Γ, lacks the crystal's symmetry. For 107 bulk crystals with that warning, the HSE06 gaps were within 0.1 eV of VASP's. Its effect on the slabs is untested.", "warnings": ["Nothing tests whether the two crystals would react, or whether this interface could be grown. Other faces, endings or oxygen contents can give very different values."], "substrate": {"formula": "Ga2O3", "space_group": "R-3c", "lattice_lengths_A": [4.985, 4.985, 13.421], "face": "(10-11)", "cells_in_the_ending": 1, "outer_planes_before_relaxing": "O, Ga at 0.4 Å, O at 0.8 Å, Ga at 1.2 Å", "hse06_gap_eV": 4.63, "spin_orbit_coupling_included": true, "bare_ionisation_energy_eV": 9.12, "bare_electron_affinity_eV": 4.48}, "film": {"formula": "ScTaO4", "space_group": "P2/c", "lattice_lengths_A": [4.803, 5.675, 5.108], "face": "(010)", "cells_in_the_ending": 1, "outer_planes_before_relaxing": "O₂, Sc at 0.4 Å, Ta at 1.2 Å, O₂ at 1.6 Å", "hse06_gap_eV": 5.79, "spin_orbit_coupling_included": true, "bare_ionisation_energy_eV": 7.85, "bare_electron_affinity_eV": 2.06}, "fit": "2 cells of ScTaO₄(010) on 2 of Ga₂O₃(10-11), with [001] along [1-210], in 46.9 Å² and 186 atoms; the film is strained by −1.0% and −3.5% in the plane and +2.5% along its normal", "values": {"valence_offset_eV": 0.41, "conduction_offset_eV": 1.57, "work_of_separation_J_per_m2": 1.63, "shortest_distance_across_A": 1.93, "interface_dipole_eV": -0.86, "alignment": "staggered (type II), with the lower conduction edge in Ga₂O₃ and the higher valence edge in ScTaO₄"}, "standard_errors": {}, "definitions": {"valence_offset_eV": "The film's valence edge less the substrate's.", "conduction_offset_eV": "The film's conduction edge less the substrate's.", "work_of_separation_J_per_m2": "The energy to part the interface into two relaxed slabs, with the film still strained.", "shortest_distance_across_A": "The shortest distance between an atom of the substrate and one of the film.", "interface_dipole_eV": "How far joining raises the film's levels against the substrate's, from where a common vacuum level puts them."}, "search": ["the learned potential PET-MAD, with D3's dispersion, relaxed 32 placings, and has a work of separation of 1.65 J/m² for this one", "Ga₂O₃ ends, before relaxing and in one cell of its face, in O, Ga at 0.4 Å, O at 0.8 Å, Ga at 1.2 Å", "ScTaO₄ ends, before relaxing and in one cell of its face, in O₂, Sc at 0.4 Å, Ta at 1.2 Å, O₂ at 1.6 Å"], "other_endings": [], "bonding": "shortest distance across 1.93 Å (O–Ga, the film's atom first); contacts within 1.17 times their covalent radii and 0.7 Å of both atoms' shortest: O–Ga 6.4 per nm² at 1.93–2.10 Å, Sc–O 6.4 per nm² at 2.04–2.17 Å", "structure": {"cell_A": [[4.985, 0.0, 0.0], [0.0, 9.399, 0.0], [0.0, 0.0, 56.0]], "symbols": "O Ga O Ga O O Ga O Ga O O Ga O Ga O O Ga O Ga O O Ga O Ga O O Ga O Ga O O Ga O Ga O O Ga O Ga O O Ga O Ga O O Ga O Ga O O Ga O Ga O O Ga O Ga O O Ga O Ga O O Ga O Ga O O Ga O Ga O O Ga O Ga O O Ga O Ga O O Ga O Ga O O O Sc Ta O O O O Ta Sc O O O O Sc Ta O O O O Ta Sc O O O O Sc Ta O O O O Ta Sc O O O O Sc Ta O O O O Ta Sc O O O O Sc Ta O O O O Ta Sc O O O O Sc Ta O O O O Ta Sc O O O O Sc Ta O O O O Ta Sc O O O O Sc Ta O O O O Ta Sc O O", "substrate_atoms": 90, "positions_from_the_learned_potential_A": [[1.04, 4.53, 7.3], [2.55, 3.93, 8.04], [3.79, 2.56, 8.15], [2.79, 0.97, 8.5], [0.96, 0.72, 8.79], [1.71, 3.15, 9.6], [0.03, 2.32, 9.7], [3.58, 0.95, 10.27], [2.49, 4.29, 10.85], [4.25, 3.58, 11.04], [0.78, 1.32, 11.51], [2.5, 0.6, 11.86], [1.49, 3.94, 12.38], [0.0, 2.58, 12.76], [3.25, 1.84, 13.13], [4.23, 4.33, 13.57], [2.49, 3.58, 13.95], [0.98, 2.24, 14.38], [2.49, 0.89, 14.81], [4.23, 0.15, 15.19], [3.25, 2.64, 15.63], [0.0, 1.89, 16.0], [1.51, 0.55, 16.44], [2.49, 3.9, 16.87], [0.76, 3.16, 17.24], [4.23, 0.95, 17.68], [2.49, 0.21, 18.06], [3.47, 3.56, 18.49], [0.0, 2.22, 18.92], [1.74, 1.47, 19.3], [0.76, 3.96, 19.74], [2.48, 3.23, 20.09], [3.99, 1.85, 20.58], [2.52, 0.54, 20.98], [3.22, 4.49, 21.31], [1.73, 2.19, 21.82], [4.95, 1.66, 22.22], [3.74, 0.14, 22.81], [2.4, 3.52, 23.05], [4.1, 2.82, 23.39], [1.21, 0.43, 24.07], [4.87, 4.44, 24.12], [1.4, 3.24, 24.6], [0.77, 1.73, 25.4], [4.02, 1.15, 25.61], [3.53, 9.23, 7.3], [0.05, 8.63, 8.04], [1.29, 7.26, 8.15], [0.3, 5.67, 8.5], [3.45, 5.42, 8.79], [4.2, 7.85, 9.6], [2.52, 7.02, 9.7], [1.09, 5.65, 10.27], [4.98, 8.99, 10.85], [1.75, 8.27, 11.04], [3.27, 6.02, 11.51], [0.01, 5.3, 11.86], [3.98, 8.64, 12.38], [2.49, 7.28, 12.76], [0.76, 6.54, 13.13], [1.74, 9.03, 13.57], [0.0, 8.28, 13.95], [3.47, 6.94, 14.38], [0.0, 5.59, 14.81], [1.74, 4.85, 15.19], [0.76, 7.34, 15.63], [2.49, 6.59, 16.0], [4.01, 5.25, 16.44], [0.0, 8.6, 16.87], [3.25, 7.86, 17.24], [1.74, 5.65, 17.68], [0.0, 4.91, 18.06], [0.98, 8.26, 18.49], [2.49, 6.92, 18.92], [4.23, 6.17, 19.3], [3.25, 8.66, 19.74], [0.0, 7.9, 20.09], [1.51, 6.57, 20.53], [4.96, 5.24, 20.96], [0.83, 9.18, 21.32], [4.21, 7.0, 21.81], [2.5, 6.18, 22.15], [0.89, 4.8, 22.53], [0.23, 8.31, 22.9], [1.6, 7.27, 23.39], [3.09, 5.22, 23.84], [2.95, 0.01, 24.58], [3.17, 7.77, 25.39], [1.97, 6.32, 25.03], [0.25, 5.68, 25.44], [4.84, 0.83, 48.7], [2.93, 7.98, 48.7], [1.39, 6.76, 48.16], [3.88, 9.11, 47.57], [2.32, 0.78, 47.03], [0.45, 8.03, 47.02], [2.96, 8.06, 45.87], [4.8, 0.76, 45.87], [1.39, 9.11, 45.39], [3.88, 6.76, 44.58], [0.6, 7.88, 44.21], [2.18, 0.94, 44.21], [4.66, 0.94, 42.89], [3.1, 7.88, 42.89], [1.39, 6.76, 42.54], [3.88, 9.11, 41.68], [2.29, 0.76, 41.24], [0.49, 8.06, 41.24], [2.98, 8.06, 40.06], [4.78, 0.76, 40.05], [1.39, 9.11, 39.61], [3.88, 6.76, 38.75], [0.61, 7.88, 38.41], [2.17, 0.94, 38.41], [4.66, 0.94, 37.07], [3.1, 7.88, 37.07], [1.39, 6.76, 36.72], [3.88, 9.11, 35.86], [2.29, 0.76, 35.42], [0.49, 8.06, 35.42], [2.98, 8.06, 34.23], [4.78, 0.76, 34.23], [1.39, 9.11, 33.79], [3.88, 6.76, 32.93], [0.61, 7.88, 32.59], [2.17, 0.94, 32.59], [4.7, 0.93, 31.3], [3.09, 7.87, 31.26], [1.39, 6.7, 30.93], [3.93, 9.1, 30.1], [2.42, 0.83, 29.57], [0.56, 8.06, 29.67], [3.12, 8.1, 28.37], [4.88, 0.75, 28.58], [1.43, 8.99, 28.05], [4.08, 6.76, 26.92], [0.73, 7.9, 26.79], [1.88, 0.99, 26.8], [4.84, 5.53, 48.7], [2.93, 3.28, 48.7], [1.39, 2.06, 48.16], [3.88, 4.41, 47.57], [2.32, 5.48, 47.03], [0.45, 3.34, 47.02], [2.96, 3.36, 45.87], [4.8, 5.46, 45.87], [1.39, 4.41, 45.39], [3.88, 2.06, 44.58], [0.6, 3.18, 44.21], [2.18, 5.64, 44.21], [4.66, 5.64, 42.89], [3.1, 3.18, 42.89], [1.39, 2.06, 42.54], [3.88, 4.41, 41.68], [2.29, 5.46, 41.24], [0.49, 3.36, 41.24], [2.98, 3.36, 40.06], [4.78, 5.46, 40.05], [1.39, 4.41, 39.61], [3.88, 2.06, 38.75], [0.61, 3.18, 38.41], [2.17, 5.64, 38.41], [4.66, 5.64, 37.07], [3.1, 3.18, 37.07], [1.39, 2.06, 36.72], [3.88, 4.41, 35.86], [2.29, 5.46, 35.42], [0.49, 3.36, 35.42], [2.98, 3.36, 34.23], [4.78, 5.46, 34.23], [1.39, 4.41, 33.79], [3.88, 2.06, 32.93], [0.61, 3.18, 32.59], [2.17, 5.64, 32.59], [4.63, 5.64, 31.26], [3.09, 3.2, 31.26], [1.39, 2.09, 30.86], [3.84, 4.45, 30.03], [2.24, 5.48, 29.58], [0.44, 3.39, 29.62], [2.85, 3.38, 28.47], [4.79, 5.51, 28.43], [1.3, 4.42, 27.89], [3.69, 1.87, 27.48], [0.31, 3.13, 26.94], [2.45, 5.46, 26.75]], "relaxed_positions_A": [[1.04, 4.53, 7.3], [2.55, 3.93, 8.04], [3.79, 2.56, 8.15], [2.79, 0.97, 8.5], [0.96, 0.72, 8.79], [1.71, 3.15, 9.6], [0.03, 2.32, 9.7], [3.58, 0.95, 10.27], [2.49, 4.29, 10.85], [4.25, 3.58, 11.04], [0.78, 1.32, 11.51], [2.5, 0.6, 11.86], [1.49, 3.94, 12.38], [0.0, 2.58, 12.76], [3.25, 1.84, 13.13], [4.23, 4.33, 13.57], [2.49, 3.58, 13.95], [0.98, 2.24, 14.38], [2.49, 0.89, 14.81], [4.23, 0.15, 15.19], [3.25, 2.64, 15.63], [0.0, 1.89, 16.0], [1.51, 0.55, 16.44], [2.49, 3.9, 16.87], [0.76, 3.16, 17.24], [4.23, 0.95, 17.68], [2.49, 0.21, 18.06], [3.47, 3.56, 18.49], [0.0, 2.22, 18.92], [1.74, 1.47, 19.3], [0.76, 3.96, 19.74], [2.48, 3.22, 20.1], [4.0, 1.85, 20.57], [2.54, 0.53, 21.0], [3.21, 4.49, 21.29], [1.74, 2.2, 21.81], [4.96, 1.65, 22.23], [3.71, 0.16, 22.79], [2.41, 3.53, 23.04], [4.12, 2.84, 23.37], [1.18, 0.44, 24.04], [4.88, 4.45, 24.11], [1.41, 3.24, 24.58], [0.77, 1.75, 25.39], [4.02, 1.17, 25.58], [3.53, 9.23, 7.3], [0.05, 8.63, 8.04], [1.29, 7.26, 8.15], [0.3, 5.67, 8.5], [3.45, 5.42, 8.79], [4.2, 7.85, 9.6], [2.52, 7.02, 9.7], [1.09, 5.65, 10.27], [4.98, 8.99, 10.85], [1.75, 8.27, 11.04], [3.27, 6.02, 11.51], [0.01, 5.3, 11.86], [3.98, 8.64, 12.38], [2.49, 7.28, 12.76], [0.76, 6.54, 13.13], [1.74, 9.03, 13.57], [0.0, 8.28, 13.95], [3.47, 6.94, 14.38], [0.0, 5.59, 14.81], [1.74, 4.85, 15.19], [0.76, 7.34, 15.63], [2.49, 6.59, 16.0], [4.01, 5.25, 16.44], [0.0, 8.6, 16.87], [3.25, 7.86, 17.24], [1.74, 5.65, 17.68], [0.0, 4.91, 18.06], [0.98, 8.26, 18.49], [2.49, 6.92, 18.92], [4.23, 6.17, 19.3], [3.25, 8.66, 19.74], [0.01, 7.9, 20.1], [1.51, 6.58, 20.53], [4.95, 5.24, 20.96], [0.83, 9.18, 21.32], [4.21, 7.01, 21.8], [2.49, 6.19, 22.15], [0.9, 4.8, 22.51], [0.21, 8.32, 22.91], [1.58, 7.27, 23.39], [3.09, 5.24, 23.83], [2.93, 0.02, 24.57], [3.19, 7.78, 25.35], [1.96, 6.34, 25.03], [0.25, 5.68, 25.43], [4.84, 0.83, 48.69], [2.93, 7.98, 48.69], [1.39, 6.76, 48.14], [3.88, 9.11, 47.56], [2.32, 0.78, 47.01], [0.45, 8.04, 47.01], [2.96, 8.06, 45.86], [4.8, 0.76, 45.85], [1.39, 9.11, 45.37], [3.88, 6.76, 44.57], [0.6, 7.88, 44.19], [2.18, 0.94, 44.19], [4.66, 0.94, 42.87], [3.1, 7.88, 42.87], [1.39, 6.76, 42.53], [3.88, 9.11, 41.67], [2.29, 0.76, 41.23], [0.49, 8.06, 41.23], [2.98, 8.06, 40.04], [4.78, 0.76, 40.04], [1.39, 9.11, 39.6], [3.88, 6.76, 38.74], [0.61, 7.88, 38.39], [2.17, 0.94, 38.39], [4.66, 0.94, 37.05], [3.1, 7.88, 37.05], [1.39, 6.76, 36.71], [3.88, 9.11, 35.85], [2.29, 0.76, 35.41], [0.49, 8.06, 35.41], [2.98, 8.06, 34.22], [4.78, 0.76, 34.22], [1.39, 9.11, 33.78], [3.88, 6.76, 32.92], [0.61, 7.88, 32.57], [2.17, 0.94, 32.57], [4.7, 0.93, 31.28], [3.09, 7.87, 31.23], [1.39, 6.7, 30.92], [3.93, 9.1, 30.08], [2.42, 0.83, 29.54], [0.56, 8.05, 29.65], [3.12, 8.1, 28.34], [4.88, 0.74, 28.55], [1.43, 8.98, 28.04], [4.08, 6.77, 26.91], [0.74, 7.89, 26.77], [1.88, 0.97, 26.76], [4.84, 5.53, 48.69], [2.93, 3.28, 48.69], [1.39, 2.06, 48.14], [3.88, 4.41, 47.56], [2.32, 5.48, 47.01], [0.45, 3.34, 47.01], [2.96, 3.36, 45.86], [4.8, 5.46, 45.85], [1.39, 4.41, 45.37], [3.88, 2.06, 44.57], [0.6, 3.18, 44.19], [2.18, 5.64, 44.19], [4.66, 5.64, 42.87], [3.1, 3.18, 42.87], [1.39, 2.06, 42.53], [3.88, 4.41, 41.67], [2.29, 5.46, 41.23], [0.49, 3.36, 41.23], [2.98, 3.36, 40.04], [4.78, 5.46, 40.04], [1.39, 4.41, 39.6], [3.88, 2.06, 38.74], [0.61, 3.18, 38.39], [2.17, 5.64, 38.39], [4.66, 5.64, 37.05], [3.1, 3.18, 37.05], [1.39, 2.06, 36.71], [3.88, 4.41, 35.85], [2.29, 5.46, 35.41], [0.49, 3.36, 35.41], [2.98, 3.36, 34.22], [4.78, 5.46, 34.22], [1.39, 4.41, 33.78], [3.88, 2.06, 32.92], [0.61, 3.18, 32.57], [2.17, 5.64, 32.57], [4.63, 5.64, 31.24], [3.09, 3.2, 31.23], [1.39, 2.09, 30.86], [3.84, 4.45, 30.02], [2.24, 5.48, 29.56], [0.44, 3.39, 29.6], [2.85, 3.38, 28.44], [4.78, 5.51, 28.41], [1.3, 4.43, 27.87], [3.69, 1.87, 27.46], [0.32, 3.12, 26.92], [2.45, 5.46, 26.73]], "largest_force_eV_per_A": 0.03}, "notes_on_the_results": {"warnings": ["In the slab of ScTaO₄, the elements' potentials have shifted from the bulk's by amounts that differ by 0.30 eV, and their mean places its edges."]}, "run_times": ["structure search with the learned potential PET-MAD and D3 (186 atoms): 447 s on 16 vCPUs (AMD EPYC).", "r²SCAN+rVV10 potentials and edges of a bulk crystal in our DFT code, 2 runs (10 to 12 atoms): 5 s each on 16 vCPUs (AMD EPYC).", "HSE06 band edges of a bulk crystal in our DFT code, 2 runs (10 to 12 atoms): 7 to 11 s each on 16 vCPUs (AMD EPYC).", "r²SCAN+rVV10 relaxation of a slab in our DFT code, 3 runs (90 to 186 atoms): 54 to 697 s each on 16 vCPUs (AMD EPYC, Intel Xeon).", "r²SCAN+rVV10 single point of a slab in our DFT code, 3 runs (90 to 186 atoms): 32 to 111 s each on 16 vCPUs (AMD EPYC)."]}